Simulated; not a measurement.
{"formula": "Ca3Rh(CN)3", "space_group": "P6_3/m", "property": "Seebeck coefficient against doping and temperature", "of": {"carriers": "holes"}, "method": {"name": "Boltzmann equation at a constant relaxation time, on r²SCAN's bands with spin–orbit coupling", "program": "The DFT code and BoltzTraP2 26.3.1", "known_error": "In our tests on 18 doped crystals with gaps under 1 eV in r²SCAN, it missed 76 measured coefficients by 24 μV/K in the median, and nine in ten by under 100."}, "notes": ["BoltzTraP2 interpolated the bands from 108 k-points that symmetry leaves distinct, and misses further points near the edges by about 1 meV.", "Each mass is that of one parabolic band with as many holes and the same conductivity or Seebeck coefficient. Those are of the holes alone, and count the undoped crystal's own among them.", "The values without an axis are for grains of all orientations side by side.", "While one sign of carrier conducts, the coefficient depends on how the relaxation time changes with energy, and not on its length. The second set of values has scattering in proportion to the density of states, which in doped crystals missed measurements by more, nearly always falling short, and sometimes had the wrong sign.", "Doping only moves the Fermi level in the static crystal's bands, which is crude at 10²¹ per cm³. Phonon drag and polarons are left out, and whether the crystal can be so doped or so heated isn't calculated."], "caution": "Some of these results are doubtful; see the notes after them.", "structure": {"cell": {"a": 8.543, "c": 5.084}, "sites": [["Ca", "6h", 0.357, 0.0585, 0.25], ["Rh", "2c", "1/3", "2/3", 0.25], ["C", "6h", 0.1313, 0.7, 0.25], ["N", "6h", 0.0157, 0.7452, 0.25]], "relaxed_in": "r²SCAN", "starting_structure": "a guess, made by putting other elements into a known structure and scaling its cell"}, "values": {"net_doping_per_cm3": [1e+18, 1e+19, 1e+20, 1e+21], "seebeck_coefficient_microvolt_per_K": {"300 K": [772, 573, 375, 178], "600 K": [708, 609, 411, 210], "900 K": [-309, 241, 415, 218]}, "seebeck_coefficient_with_scattering_by_density_of_states_microvolt_per_K": {"300 K": [739, 541, 345, 162], "600 K": [-295, 589, 423, 228], "900 K": [-479, -472, 331, 250]}, "seebeck_coefficient_by_axis_microvolt_per_K": {"a": {"300 K": [777, 579, 380, 184], "600 K": [707, 614, 416, 214], "900 K": [-317, 233, 418, 221]}, "c": {"300 K": [755, 557, 358, 160], "600 K": [712, 591, 393, 191], "900 K": [-272, 278, 402, 204]}}, "conductivity_over_relaxation_time_1e18_per_ohm_m_s": {"300 K": [0.009, 0.09, 0.9, 8.4], "600 K": [0.0072, 0.067, 0.66, 6.3], "900 K": [0.094, 0.08, 0.53, 5.0]}, "conductivity_over_relaxation_time_by_axis_1e18_per_ohm_m_s": {"a": {"300 K": [0.01, 0.1, 1.0, 9.6], "600 K": [0.0085, 0.079, 0.78, 7.5], "900 K": [0.12, 0.098, 0.63, 6.0]}, "c": {"300 K": [0.0067, 0.067, 0.67, 6.0], "600 K": [0.0046, 0.043, 0.43, 3.9], "900 K": [0.048, 0.046, 0.31, 2.9]}}, "undoped_seebeck_coefficient_microvolt_per_K": {"600 K": -463, "900 K": -354}, "undoped_seebeck_coefficient_with_scattering_by_density_of_states_microvolt_per_K": {"600 K": -691, "900 K": -467}, "undoped_seebeck_coefficient_by_axis_microvolt_per_K": {"a": {"600 K": -477, "900 K": -360}, "c": {"600 K": -400, "900 K": -324}}, "undoped_conductivity_over_relaxation_time_1e18_per_ohm_m_s": {"600 K": 0.0045, "900 K": 0.11}, "undoped_conductivity_over_relaxation_time_by_axis_1e18_per_ohm_m_s": {"a": {"600 K": 0.0055, "900 K": 0.13}, "c": {"600 K": 0.0024, "900 K": 0.054}}, "undoped_carriers_of_each_sign_per_cm3": {"600 K": 1.1e+17, "900 K": 2.8e+18}, "fermi_level_below_the_valence_band_top_eV": {"300 K": [-0.17, -0.11, -0.05, 0.01], "600 K": [-0.4, -0.28, -0.16, -0.03], "900 K": [-0.54, -0.45, -0.27, -0.09]}, "conductivity_mass_in_electron_masses": {"300 K": [3.1, 3.1, 3.1, 3.3], "600 K": [4.2, 4.2, 4.2, 4.5], "900 K": [5.3, 5.3, 5.4, 5.7]}, "seebeck_mass_in_electron_masses": {"300 K": [8.6, 8.6, 8.6, 7.9], "600 K": [5.7, 5.7, 5.7, 5.2], "900 K": [4.1, 4.1, 4.1, 3.7]}, "highest_power_factor_over_relaxation_time_1e10_W_per_m_K2_s": {"300 K": 27, "600 K": 28, "900 K": 24}, "doping_at_that_power_factor_per_cm3": {"300 K": 9e+20, "600 K": 1e+21, "900 K": 1e+21}, "seebeck_coefficient_at_that_power_factor_microvolt_per_K": {"300 K": 185, "600 K": 210, "900 K": 218}, "gap_of_these_bands_eV": 0.84}, "ground_state": {"method": "r²SCAN", "program": "dft", "energy_above_hull_meV_per_atom": 40, "magnetic_order": "none"}, "notes_on_the_results": {"notes": ["The undoped crystal's own electrons and holes change the coefficient by 10 μV/K or more up to 10¹⁸ per cm³ at 600 K and up to 10¹⁹ at 900 K, and the second set's often at heavier doping and lower temperature too. Those values, of which some even have their sign reversed, hang on the gap, and on giving electrons and holes the same relaxation time. r²SCAN usually makes a gap too narrow. HSE06 gives these bands a gap of 1.29 eV.", "The bands have a gap of 0.84 eV, against a gap of 0.84 eV without spin–orbit coupling.", "Within 0.3 eV of their top, the valence bands have maxima at a point near k = (0.33, 0.33, 0.24) (4 valleys, shared by 2 bands). Here k is in the reciprocal axes of the conventional cell. Valleys with a barrier of under 15 meV between them count as one.", "The undoped values hang on the gap, and the coefficient above all on the assumption that electrons and holes have the same relaxation time. At 300 K the gap is too wide for the sums to give them.", "The highest power factor is sought among the dopings of 10¹⁷ to 10²¹ per cm³ that give the coefficient the carriers' own sign, and leave the Fermi level within 0.5 eV of the gap. At 600 and 900 K it is still rising at one of those limits.", "The remaining notes are on the crystal's structure and ground state.", "At its size, the gap in r²SCAN is typically 20 to 40% too narrow, by our tests, and can be under half the real one."]}, "run_times": {"this_property": ["r²SCAN+SOC single point with band energies, 2 runs (20 atoms, 96 k-points): 38 s (bands at 25 k-points) and 98 s (bands at 123 k-points) on 16 vCPUs (Intel Xeon).", "BoltzTraP2, band interpolation and Boltzmann transport (20 atoms, 8 bands, 108 irreducible k-points): 3 s on 4 vCPUs (AMD EPYC).", "BoltzTraP2, band interpolation and search for valleys (20 atoms, 8 bands, 108 irreducible k-points): 2 s on 4 vCPUs (AMD EPYC).", "Together these used 37 vCPU-minutes."]}}